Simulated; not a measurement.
{"material": "Fm-3m Ir(110) on Cm ScAl₃N₄(010) [wurtzite (11-20)]", "family": "metals on semiconductors and insulators", "design": {"substrate": "ScAl3N4", "film": "Ir", "fit": 1}, "method": "One abrupt interface between two stoichiometric slabs in vacuum, at 0 K, with the film strained to the substrate. Indices are on the axes of each space group's standard setting. Each crystal was relaxed beforehand in r²SCAN+rVV10 in VASP. The learned potential PET-MAD ranked its faces and endings, and with D3 chose the arrangement, and but for magnetic metals and some other magnets set the film's thinning and inner displacements and each slab's far face, which DFT holds as they are. r²SCAN+rVV10 in our DFT code (PAW, 480 eV, dipole correction) relaxed up to 6 Å on each side of the interface, and the same atoms of each slab alone, for up to three pairs of endings. The values are those of the pair with the highest work of separation less the cost of its two cuts, which is the potential's less what the bare slabs gain in DFT. Band edges are those of the unstrained bulk crystals in HSE06, plus any spin–orbit shift from r²SCAN in VASP, lined up by the atoms' potentials in each slab's middle, and followed to the interface along any field there.", "check_against_measurements": {"summary": "The barriers were compared with published measurements on 249 pairs, whatever face was measured and with a pair's two barriers related by its measured gap, and were 0.45 eV off for electrons and 0.53 for holes (root mean square), with the largest misses on wide gaps. Their differences between two substrates under one metal beat predicting none, though for electrons only narrowly without the gaps of over 5 eV, but those between two metals on one substrate didn't: they were 0.44 eV off against 0.38, though 70% of those measured at 0.2 eV or more had the right sign. The works were compared with those of 62 pairs, mostly from liquid drops on ceramics or glass and then raised by 28% (the median by which the solid metals' calculated surface energies exceed their liquids' measured surface tensions), and were 0.76 J/m² too high on average, most of all on nitrides, SiC and diamond, and their differences were worse than predicting none (1.04 against 0.54 J/m²). The dipole is unchecked. Where two metals' barriers were calculated to differ by 0.65 eV or more, the measured difference was typically a third of that, so a ranking of metals is the calculation's, and may not hold in real contacts. The 25 electron barriers that were calculated at 0.6 eV or less, with 1.5 eV or more for holes, were 0.5 eV too low on average. About a fifth of the library was added after this comparison: most of its magnets, ordered alloys and semimetals, every crystal of over 24 atoms, and those with Pr, Nd or a noble gas. Eleven electron barriers with those metals, seven of them Cr's, were then 0.77 eV off, or 0.43 without Cr on BN, which was 2.2 eV too low. Three more were stopped unfinished.", "properties": {"electron barrier": {"bar": "missed, with an error in a change of substrate of 0.63 eV, against a bar of 0.40 and 1.31 for predicting no change", "least_change_taken_as_resolved": "0.65 eV"}, "hole barrier": {"bar": "missed, with an error in a change of substrate of 0.80 eV, against a bar of 0.40 and 1.71 for predicting no change", "least_change_taken_as_resolved": "0.8 eV"}}, "failed": {"a barrier's change between two metals on one substrate": "an error of 0.44 eV, against a bar of 0.40 and 0.38 for predicting no change", "work of separation": "an error in a change of 1.04 J/m², against a bar of 0.45 and 0.54 for predicting no change"}}, "known_limit": "Against measurements of liquid metals on crystals with a gap, this method's works of separation did worse than predicting no change. They are those of ideal, clean faces, and can be many times the measured ones, above all on diamond, SiC and nitrides. Our DFT code often warns that a k-mesh, which is shifted off Γ, lacks the crystal's symmetry. For 107 bulk crystals with that warning, the HSE06 gaps were within 0.1 eV of VASP's. Its effect on the slabs is untested.", "warnings": ["ScAl₃N₄ is a small ordered cell, which stands for a crystal whose mixed atoms are usually disordered. Its gap and band edges may differ from a random one's by a few tenths of an eV.", "Nothing tests how far the two crystals would react in time, or whether this interface could be grown. Other faces, endings or oxygen contents can give very different values."], "substrate": {"formula": "ScAl3N4", "space_group": "Cm", "lattice_lengths_A": [11.554, 3.202, 5.592], "face": "(010)", "cells_in_the_ending": 1, "outer_planes_before_relaxing": "ScAl₃N₄, ScAl₃N₄ at 1.6 Å", "on_the_relaxed_bare_face": "each element's outermost atom lies at a depth of 0.0 Å for Sc, 0.1 Å for N and 0.4 Å for Al", "hse06_gap_eV": 5.04, "r2scan_rvv10_gap_without_spin_orbit_coupling_eV": 4.23, "spin_orbit_coupling_included": false, "bare_ionisation_energy_eV": 6.02, "bare_electron_affinity_eV": 0.98}, "film": {"formula": "Ir", "space_group": "Fm-3m", "lattice_lengths_A": [3.833, 3.833, 3.833], "face": "(110)", "cells_in_the_ending": 1, "outer_planes_before_relaxing": "Ir, Ir at 1.4 Å, Ir at 2.7 Å", "note": "The lattice lengths are the unstrained crystal's, and the bare levels the strained film's.", "bare_work_function_eV": 5.05}, "fit": "11 cells of Ir(110) on 2 of ScAl₃N₄(010), with [3-34] along [001], in 113.1 Å² and 291 atoms; the film is strained by +1.2% and −2.2% in the plane and +0.7% along its normal", "values": {"electron_barrier_eV": 2.7, "hole_barrier_eV": 2.34, "work_of_separation_J_per_m2": 3.21, "shortest_distance_across_A": 1.99, "interface_dipole_eV": 1.37}, "standard_errors": {}, "definitions": {"electron_barrier_eV": "The substrate's conduction edge less the Fermi level.", "hole_barrier_eV": "The Fermi level less the substrate's valence edge.", "work_of_separation_J_per_m2": "The energy to part the interface into two relaxed slabs, with the film still strained.", "shortest_distance_across_A": "The shortest distance between an atom of the substrate and one of the film.", "interface_dipole_eV": "How far joining raises the film's levels against the substrate's, from where a common vacuum level puts them."}, "search": ["the learned potential PET-MAD, with D3's dispersion, relaxed 32 placings, and has a work of separation of 3.00 J/m² for this one", "ScAl₃N₄ ends, before relaxing and in one cell of its face, in ScAl₃N₄, ScAl₃N₄ at 1.6 Å", "ScAl₃N₄'s indices are on its ordered cell's axes, and its (010) is the (11-20) face of its parent wurtzite"], "other_endings": [], "bonding": "shortest distance across 1.99 Å (Ir–N, the film's atom first); contacts within 1.17 times their covalent radii and 0.7 Å of both atoms' shortest: Ir–N 8.8 per nm² at 1.99–2.23 Å, Ir–Al 7.1 per nm² at 2.50–3.03 Å, Ir–Sc 5.3 per nm² at 2.65–2.98 Å", "structure": {"cell_A": [[-11.184, 0.0, 0.0], [-5.592, -10.111, 0.0], [0.0, 0.0, 44.8]], "symbols": "Sc Al Al Al N N N N Sc Al Al Al N N N N Sc Al Al Al N N N N Sc Al Al Al N N N N Sc Al Al Al N N N N Sc Al Al Al N N N N Sc Al Al Al N N N N Sc Al Al Al N N N N Sc Al Al Al N N N N Sc Al Al Al N N N N Sc Al Al Al N N N N Sc Al Al Al N N N N Sc Al Al Al N N N N Sc Al Al Al N N N N Sc Al Al Al N N N N Sc Al Al Al N N N N Sc Al Al Al N N N N Sc Al Al Al N N N N Sc Al Al Al N N N N Sc Al Al Al N N N N Sc Al Al Al N N N N Sc Al Al Al N N N N Sc Al Al Al N N N N Sc Al Al Al N N N N Ir Ir Ir Ir Ir Ir Ir Ir Ir Ir Ir Ir Ir Ir Ir Ir Ir Ir Ir Ir Ir Ir Ir Ir Ir Ir Ir Ir Ir Ir Ir Ir Ir Ir Ir Ir Ir Ir Ir Ir Ir Ir Ir Ir Ir Ir Ir Ir Ir Ir Ir Ir Ir Ir Ir Ir Ir Ir Ir Ir Ir Ir Ir Ir Ir Ir Ir Ir Ir Ir Ir Ir Ir Ir Ir Ir Ir Ir Ir Ir Ir Ir Ir Ir Ir Ir Ir Ir Ir Ir Ir Ir Ir Ir Ir Ir Ir Ir Ir", "substrate_atoms": 192, "positions_from_the_learned_potential_A": [[-8.47, -5.12, 7.24], [-6.7, -7.4, 7.81], [-8.17, -9.98, 7.69], [-6.78, -2.45, 7.72], [-6.54, -5.64, 7.52], [-8.33, -8.18, 7.6], [-6.63, -0.71, 7.32], [-8.41, -3.18, 7.6], [-11.16, -0.05, 8.91], [-9.32, -2.51, 9.05], [-11.2, -5.01, 9.01], [-9.35, -7.56, 9.06], [-9.18, -0.6, 9.05], [-11.18, -3.05, 9.07], [-9.46, -5.7, 8.93], [-11.18, -8.08, 9.11], [-8.41, -5.07, 10.59], [-6.5, -7.5, 10.7], [-8.34, -10.08, 10.66], [-6.55, -2.51, 10.68], [-6.41, -5.59, 10.65], [-8.36, -8.1, 10.66], [-6.6, -0.63, 10.59], [-8.4, -2.99, 10.68], [-11.18, -0.0, 12.24], [-9.28, -2.43, 12.24], [-11.15, -5.0, 12.24], [-9.32, -7.57, 12.24], [-9.19, -0.53, 12.24], [-11.14, -3.04, 12.24], [-9.43, -5.7, 12.24], [-11.18, -8.03, 12.24], [-8.39, -5.06, 13.84], [-6.48, -7.49, 13.84], [-8.35, -10.06, 13.84], [-6.53, -2.51, 13.84], [-6.39, -5.58, 13.84], [-8.35, -8.1, 13.84], [-6.63, -0.64, 13.84], [-8.39, -2.98, 13.84], [-11.18, -0.0, 15.45], [-9.28, -2.43, 15.45], [-11.15, -5.0, 15.45], [-9.32, -7.57, 15.45], [-9.19, -0.53, 15.45], [-11.14, -3.04, 15.45], [-9.43, -5.7, 15.45], [-11.18, -8.03, 15.45], [-8.39, -5.06, 17.05], [-6.48, -7.49, 17.05], [-8.35, -10.06, 17.05], [-6.53, -2.51, 17.05], [-6.39, -5.58, 17.05], [-8.35, -8.1, 17.05], [-6.63, -0.64, 17.05], [-8.39, -2.98, 17.05], [-11.18, -0.0, 18.65], [-9.28, -2.43, 18.65], [-11.15, -5.0, 18.65], [-9.32, -7.57, 18.65], [-9.19, -0.53, 18.65], [-11.14, -3.04, 18.65], [-9.43, -5.7, 18.65], [-11.18, -8.03, 18.65], [-8.39, -5.08, 20.27], [-6.49, -7.49, 20.21], [-8.36, -10.05, 20.25], [-6.52, -2.53, 20.25], [-6.38, -5.59, 20.27], [-8.36, -8.08, 20.26], [-6.61, -0.66, 20.26], [-8.37, -3.01, 20.22], [-11.17, -0.05, 21.84], [-9.28, -2.5, 21.81], [-11.16, -4.98, 21.84], [-9.36, -7.5, 21.82], [-9.2, -0.62, 21.75], [-11.18, -3.03, 21.8], [-9.41, -5.63, 21.95], [-11.19, -7.98, 21.78], [-8.32, -5.1, 23.61], [-6.54, -7.62, 23.32], [-8.38, -9.99, 23.44], [-6.52, -2.52, 23.45], [-6.33, -5.72, 23.5], [-8.42, -8.06, 23.43], [-6.6, -0.66, 23.43], [-8.33, -3.03, 23.42], [-11.29, -0.22, 25.17], [-9.25, -2.47, 24.97], [-11.31, -4.92, 24.97], [-9.5, -7.55, 24.97], [-9.27, -0.57, 24.81], [-11.09, -3.01, 24.75], [-9.62, -5.67, 25.1], [-11.32, -8.05, 24.81], [-2.88, -5.12, 7.24], [-12.29, -7.4, 7.81], [-13.76, -9.98, 7.69], [-12.37, -2.45, 7.72], [-12.13, -5.64, 7.52], [-13.92, -8.18, 7.6], [-1.04, -0.71, 7.32], [-2.81, -3.18, 7.6], [-5.57, -0.05, 8.91], [-3.72, -2.51, 9.05], [-5.61, -5.01, 9.01], [-14.95, -7.56, 9.06], [-3.59, -0.6, 9.05], [-5.59, -3.05, 9.07], [-3.86, -5.7, 8.93], [-5.59, -8.08, 9.11], [-2.82, -5.07, 10.59], [-12.09, -7.5, 10.7], [-13.94, -10.08, 10.66], [-12.14, -2.51, 10.68], [-12.0, -5.59, 10.65], [-13.96, -8.1, 10.66], [-1.01, -0.63, 10.59], [-2.81, -2.99, 10.68], [-5.59, -0.0, 12.24], [-3.69, -2.43, 12.24], [-5.56, -5.0, 12.24], [-14.91, -7.57, 12.24], [-3.59, -0.53, 12.24], [-5.55, -3.04, 12.24], [-3.83, -5.7, 12.24], [-5.59, -8.03, 12.24], [-13.98, -5.06, 13.84], [-12.07, -7.49, 13.84], [-13.94, -10.06, 13.84], [-12.12, -2.51, 13.84], [-11.98, -5.58, 13.84], [-13.94, -8.1, 13.84], [-1.04, -0.64, 13.84], [-2.79, -2.98, 13.84], [-5.59, -0.0, 15.45], [-3.69, -2.43, 15.45], [-5.56, -5.0, 15.45], [-14.91, -7.57, 15.45], [-3.59, -0.53, 15.45], [-5.55, -3.04, 15.45], [-3.83, -5.7, 15.45], [-5.59, -8.03, 15.45], [-13.98, -5.06, 17.05], [-12.07, -7.49, 17.05], [-13.94, -10.06, 17.05], [-12.12, -2.51, 17.05], [-11.98, -5.58, 17.05], [-13.94, -8.1, 17.05], [-1.04, -0.64, 17.05], [-2.79, -2.98, 17.05], [-5.59, -0.0, 18.65], [-3.69, -2.43, 18.65], [-5.56, -5.0, 18.65], [-14.91, -7.57, 18.65], [-3.59, -0.53, 18.65], [-5.55, -3.04, 18.65], [-3.83, -5.7, 18.65], [-5.59, -8.03, 18.65], [-2.81, -5.06, 20.28], [-12.09, -7.46, 20.2], [-13.93, -10.08, 20.21], [-12.14, -2.5, 20.21], [-12.0, -5.56, 20.24], [-13.94, -8.11, 20.22], [-1.05, -0.64, 20.25], [-2.82, -2.97, 20.26], [-11.18, -10.05, 21.84], [-3.73, -2.42, 21.84], [-5.54, -5.05, 21.89], [-14.93, -7.58, 21.8], [-3.62, -0.51, 21.86], [-5.55, -3.09, 21.88], [-3.81, -5.71, 21.93], [-5.59, -8.08, 21.77], [-2.9, -5.02, 23.62], [-12.17, -7.45, 23.29], [-8.32, -0.06, 23.27], [-12.19, -2.46, 23.34], [-12.12, -5.54, 23.39], [-13.9, -8.26, 23.27], [-1.09, -0.6, 23.45], [-2.86, -2.92, 23.48], [-5.88, -0.04, 25.19], [-3.68, -2.28, 25.03], [-5.48, -6.09, 25.15], [-14.75, -8.06, 24.91], [-3.56, -0.36, 25.15], [-5.6, -2.63, 25.17], [-3.6, -6.19, 25.16], [-5.47, -8.17, 24.77], [-9.78, -9.27, 37.56], [-4.45, -1.46, 36.35], [-9.79, -9.27, 34.95], [-4.45, -1.46, 33.56], [-9.79, -9.27, 32.24], [-4.45, -1.46, 30.88], [-9.79, -9.27, 29.5], [-4.48, -1.48, 28.2], [-9.61, -9.26, 26.87], [-6.73, -1.92, 37.56], [-6.99, -4.22, 36.35], [-6.74, -1.92, 34.95], [-6.99, -4.22, 33.56], [-6.73, -1.92, 32.24], [-7.0, -4.21, 30.89], [-6.77, -1.92, 29.47], [-7.01, -4.26, 28.2], [-6.78, -2.02, 26.77], [-9.27, -4.68, 37.56], [-9.53, -6.97, 36.35], [-9.28, -4.68, 34.95], [-9.53, -6.97, 33.56], [-9.28, -4.68, 32.24], [-9.55, -6.97, 30.87], [-9.3, -4.65, 29.49], [-9.57, -7.0, 28.15], [-9.17, -4.7, 26.82], [-5.21, -8.35, 37.56], [-11.05, -0.54, 36.35], [-5.21, -8.35, 34.95], [-11.06, -0.54, 33.56], [-5.21, -8.35, 32.24], [-11.04, -0.55, 30.87], [-5.18, -8.37, 29.5], [-11.07, -0.55, 28.1], [-5.26, -8.3, 26.89], [-2.16, -1.0, 37.56], [-2.41, -3.3, 36.35], [-2.16, -1.0, 34.95], [-2.41, -3.3, 33.56], [-2.16, -1.0, 32.24], [-2.4, -3.3, 30.87], [-2.15, -1.01, 29.47], [-2.44, -3.3, 28.08], [-2.22, -1.02, 26.79], [-4.7, -3.76, 37.56], [-4.95, -6.06, 36.35], [-4.7, -3.76, 34.95], [-4.96, -6.05, 33.56], [-4.7, -3.76, 32.24], [-4.93, -6.05, 30.88], [-4.7, -3.76, 29.49], [-4.96, -6.01, 28.18], [-4.76, -3.77, 26.74], [-7.24, -6.52, 37.56], [-7.5, -8.81, 36.35], [-7.24, -6.51, 34.95], [-7.5, -8.81, 33.56], [-7.24, -6.51, 32.24], [-7.49, -8.82, 30.89], [-7.25, -6.52, 29.56], [-7.45, -8.78, 28.21], [-7.23, -6.49, 26.9], [-11.81, -7.44, 37.56], [-12.07, -9.73, 36.35], [-11.82, -7.43, 34.95], [-12.07, -9.73, 33.56], [-11.82, -7.43, 32.24], [-12.08, -9.73, 30.88], [-11.85, -7.45, 29.45], [-12.05, -9.78, 28.09], [-11.81, -7.5, 26.73], [-8.76, -0.08, 37.56], [-9.02, -2.38, 36.35], [-8.77, -0.08, 34.95], [-9.02, -2.38, 33.56], [-8.77, -0.08, 32.24], [-9.04, -2.36, 30.86], [-8.76, -0.06, 29.42], [-9.05, -2.38, 28.03], [-14.27, -10.1, 26.7], [-11.31, -2.84, 37.56], [-11.56, -5.14, 36.35], [-11.31, -2.84, 34.95], [-11.57, -5.14, 33.56], [-11.31, -2.84, 32.24], [-11.56, -5.14, 30.86], [-11.33, -2.86, 29.45], [-11.56, -5.19, 28.03], [-11.38, -2.85, 26.78], [-13.85, -5.6, 37.56], [-14.11, -7.89, 36.35], [-13.85, -5.6, 34.95], [-14.11, -7.89, 33.56], [-13.85, -5.6, 32.24], [-14.1, -7.89, 30.87], [-13.83, -5.59, 29.47], [-14.11, -7.87, 28.08], [-13.85, -5.56, 26.79]], "relaxed_positions_A": [[-8.47, -5.12, 7.24], [-6.7, -7.4, 7.81], [-8.17, -9.98, 7.69], [-6.78, -2.45, 7.72], [-6.54, -5.64, 7.52], [-8.33, -8.18, 7.6], [-6.63, -0.71, 7.32], [-8.41, -3.18, 7.6], [-11.16, -0.05, 8.91], [-9.32, -2.51, 9.05], [-11.2, -5.01, 9.01], [-9.35, -7.56, 9.06], [-9.18, -0.6, 9.05], [-11.18, -3.05, 9.07], [-9.46, -5.7, 8.93], [-11.18, -8.08, 9.11], [-8.41, -5.07, 10.59], [-6.5, -7.5, 10.7], [-8.34, -10.08, 10.66], [-6.55, -2.51, 10.68], [-6.41, -5.59, 10.65], [-8.36, -8.1, 10.66], [-6.6, -0.63, 10.59], [-8.4, -2.99, 10.68], [-11.18, -0.0, 12.24], [-9.28, -2.43, 12.24], [-11.15, -5.0, 12.24], [-9.32, -7.57, 12.24], [-9.19, -0.53, 12.24], [-11.14, -3.04, 12.24], [-9.43, -5.7, 12.24], [-11.18, -8.03, 12.24], [-8.39, -5.06, 13.84], [-6.48, -7.49, 13.84], [-8.35, -10.06, 13.84], [-6.53, -2.51, 13.84], [-6.39, -5.58, 13.84], [-8.35, -8.1, 13.84], [-6.63, -0.64, 13.84], [-8.39, -2.98, 13.84], [-11.18, -0.0, 15.45], [-9.28, -2.43, 15.45], [-11.15, -5.0, 15.45], [-9.32, -7.57, 15.45], [-9.19, -0.53, 15.45], [-11.14, -3.04, 15.45], [-9.43, -5.7, 15.45], [-11.18, -8.03, 15.45], [-8.39, -5.06, 17.05], [-6.48, -7.49, 17.05], [-8.35, -10.06, 17.05], [-6.53, -2.51, 17.05], [-6.39, -5.58, 17.05], [-8.35, -8.1, 17.05], [-6.63, -0.64, 17.05], [-8.39, -2.98, 17.05], [-11.18, -0.0, 18.65], [-9.28, -2.43, 18.65], [-11.15, -5.0, 18.65], [-9.32, -7.57, 18.65], [-9.19, -0.53, 18.65], [-11.14, -3.04, 18.65], [-9.43, -5.7, 18.65], [-11.18, -8.03, 18.65], [-8.39, -5.09, 20.29], [-6.49, -7.49, 20.22], [-8.36, -10.04, 20.26], [-6.53, -2.53, 20.26], [-6.38, -5.59, 20.27], [-8.36, -8.07, 20.26], [-6.61, -0.65, 20.26], [-8.37, -3.03, 20.22], [-11.17, -0.06, 21.86], [-9.28, -2.52, 21.82], [-11.17, -4.97, 21.86], [-9.36, -7.5, 21.84], [-9.19, -0.64, 21.75], [-11.18, -3.02, 21.81], [-9.41, -5.62, 21.97], [-11.19, -7.98, 21.78], [-8.31, -5.13, 23.67], [-6.52, -7.62, 23.34], [-8.39, -9.98, 23.45], [-6.52, -2.53, 23.46], [-6.3, -5.73, 23.5], [-8.41, -8.05, 23.44], [-6.61, -0.67, 23.44], [-8.33, -3.07, 23.42], [-11.3, -0.23, 25.17], [-9.27, -2.51, 24.97], [-11.37, -4.94, 24.99], [-9.5, -7.55, 24.99], [-9.29, -0.62, 24.8], [-11.11, -3.05, 24.75], [-9.68, -5.68, 25.1], [-11.32, -8.04, 24.79], [-2.88, -5.12, 7.24], [-12.29, -7.4, 7.81], [-13.76, -9.98, 7.69], [-12.37, -2.45, 7.72], [-12.13, -5.64, 7.52], [-13.92, -8.18, 7.6], [-1.04, -0.71, 7.32], [-2.81, -3.18, 7.6], [-5.57, -0.05, 8.91], [-3.72, -2.51, 9.05], [-5.61, -5.01, 9.01], [-14.95, -7.56, 9.06], [-3.59, -0.6, 9.05], [-5.59, -3.05, 9.07], [-3.86, -5.7, 8.93], [-5.59, -8.08, 9.11], [-2.82, -5.07, 10.59], [-12.09, -7.5, 10.7], [-13.94, -10.08, 10.66], [-12.14, -2.51, 10.68], [-12.0, -5.59, 10.65], [-13.96, -8.1, 10.66], [-1.01, -0.63, 10.59], [-2.81, -2.99, 10.68], [-5.59, -0.0, 12.24], [-3.69, -2.43, 12.24], [-5.56, -5.0, 12.24], [-14.91, -7.57, 12.24], [-3.59, -0.53, 12.24], [-5.55, -3.04, 12.24], [-3.83, -5.7, 12.24], [-5.59, -8.03, 12.24], [-13.98, -5.06, 13.84], [-12.07, -7.49, 13.84], [-13.94, -10.06, 13.84], [-12.12, -2.51, 13.84], [-11.98, -5.58, 13.84], [-13.94, -8.1, 13.84], [-1.04, -0.64, 13.84], [-2.79, -2.98, 13.84], [-5.59, -0.0, 15.45], [-3.69, -2.43, 15.45], [-5.56, -5.0, 15.45], [-14.91, -7.57, 15.45], [-3.59, -0.53, 15.45], [-5.55, -3.04, 15.45], [-3.83, -5.7, 15.45], [-5.59, -8.03, 15.45], [-13.98, -5.06, 17.05], [-12.07, -7.49, 17.05], [-13.94, -10.06, 17.05], [-12.12, -2.51, 17.05], [-11.98, -5.58, 17.05], [-13.94, -8.1, 17.05], [-1.04, -0.64, 17.05], [-2.79, -2.98, 17.05], [-5.59, -0.0, 18.65], [-3.69, -2.43, 18.65], [-5.56, -5.0, 18.65], [-14.91, -7.57, 18.65], [-3.59, -0.53, 18.65], [-5.55, -3.04, 18.65], [-3.83, -5.7, 18.65], [-5.59, -8.03, 18.65], [-2.81, -5.07, 20.3], [-12.09, -7.46, 20.21], [-13.93, -10.08, 20.22], [-12.14, -2.51, 20.22], [-12.0, -5.56, 20.24], [-13.94, -8.1, 20.22], [-1.05, -0.63, 20.24], [-2.82, -2.98, 20.26], [-11.2, -10.05, 21.87], [-3.73, -2.41, 21.85], [-5.55, -5.05, 21.9], [-14.93, -7.59, 21.82], [-3.63, -0.5, 21.86], [-5.56, -3.09, 21.88], [-3.81, -5.72, 21.94], [-5.6, -8.1, 21.77], [-2.94, -5.02, 23.66], [-12.19, -7.44, 23.3], [-8.34, -0.08, 23.29], [-12.21, -2.46, 23.36], [-12.16, -5.54, 23.38], [-13.9, -8.29, 23.26], [-1.11, -0.6, 23.44], [-2.88, -2.91, 23.47], [-5.87, -0.02, 25.2], [-3.69, -2.27, 25.03], [-5.47, -6.09, 25.18], [-14.74, -8.08, 24.92], [-3.58, -0.36, 25.14], [-5.6, -2.66, 25.17], [-3.59, -6.24, 25.16], [-5.45, -8.21, 24.77], [-9.78, -9.28, 37.57], [-4.44, -1.47, 36.35], [-9.78, -9.28, 34.95], [-4.45, -1.47, 33.56], [-9.78, -9.28, 32.24], [-4.45, -1.47, 30.88], [-9.79, -9.28, 29.51], [-4.48, -1.48, 28.2], [-9.6, -9.27, 26.89], [-6.73, -1.93, 37.57], [-6.99, -4.23, 36.35], [-6.73, -1.93, 34.95], [-6.99, -4.23, 33.56], [-6.73, -1.93, 32.24], [-6.99, -4.22, 30.88], [-6.77, -1.92, 29.48], [-7.0, -4.26, 28.19], [-6.75, -2.02, 26.79], [-9.27, -4.69, 37.57], [-9.53, -6.98, 36.35], [-9.27, -4.69, 34.95], [-9.53, -6.98, 33.56], [-9.27, -4.68, 32.24], [-9.55, -6.98, 30.87], [-9.29, -4.68, 29.49], [-9.55, -6.99, 28.16], [-9.16, -4.72, 26.83], [-5.2, -8.36, 37.57], [-11.05, -0.55, 36.35], [-5.21, -8.36, 34.95], [-11.05, -0.55, 33.56], [-5.21, -8.36, 32.24], [-11.05, -0.55, 30.87], [-5.18, -8.37, 29.5], [-11.07, -0.55, 28.1], [-5.27, -8.31, 26.9], [-2.15, -1.01, 37.57], [-2.41, -3.31, 36.35], [-2.16, -1.01, 34.95], [-2.41, -3.31, 33.56], [-2.16, -1.01, 32.24], [-2.4, -3.31, 30.87], [-2.15, -1.02, 29.48], [-2.44, -3.31, 28.11], [-2.24, -1.02, 26.8], [-4.7, -3.77, 37.57], [-4.95, -6.06, 36.35], [-4.7, -3.77, 34.95], [-4.95, -6.06, 33.56], [-4.7, -3.77, 32.24], [-4.94, -6.06, 30.88], [-4.69, -3.77, 29.5], [-4.95, -6.01, 28.16], [-4.76, -3.77, 26.75], [-7.24, -6.53, 37.57], [-7.49, -8.82, 36.35], [-7.24, -6.52, 34.95], [-7.5, -8.82, 33.56], [-7.24, -6.52, 32.24], [-7.49, -8.83, 30.89], [-7.25, -6.53, 29.57], [-7.44, -8.8, 28.21], [-7.24, -6.51, 26.91], [-11.81, -7.44, 37.57], [-12.07, -9.74, 36.35], [-11.82, -7.44, 34.95], [-12.07, -9.74, 33.56], [-11.82, -7.44, 32.24], [-12.08, -9.73, 30.88], [-11.83, -7.45, 29.46], [-12.06, -9.76, 28.1], [-11.79, -7.52, 26.75], [-8.76, -0.09, 37.57], [-9.02, -2.39, 36.35], [-8.77, -0.09, 34.95], [-9.02, -2.39, 33.56], [-8.77, -0.09, 32.24], [-9.03, -2.38, 30.85], [-8.76, -0.09, 29.44], [-9.05, -2.38, 28.05], [-14.28, -10.11, 26.7], [-11.3, -2.85, 37.57], [-11.56, -5.15, 36.35], [-11.31, -2.85, 34.95], [-11.56, -5.14, 33.56], [-11.31, -2.85, 32.24], [-11.56, -5.14, 30.86], [-11.32, -2.86, 29.46], [-11.56, -5.17, 28.05], [-11.36, -2.84, 26.81], [-13.85, -5.61, 37.57], [-14.1, -7.9, 36.35], [-13.85, -5.6, 34.95], [-14.11, -7.9, 33.56], [-13.85, -5.6, 32.24], [-14.1, -7.9, 30.86], [-13.84, -5.61, 29.47], [-14.09, -7.89, 28.1], [-13.84, -5.56, 26.79]], "largest_force_eV_per_A": 0.051}, "run_times": ["structure search with the learned potential PET-MAD and D3 (291 atoms): 809 s on 16 vCPUs (AMD EPYC).", "r²SCAN+rVV10 potentials and edges of a bulk crystal in our DFT code (8 atoms): 4 s on 16 vCPUs (AMD EPYC).", "HSE06 band edges of a bulk crystal in our DFT code (8 atoms): 8 s on 16 vCPUs (AMD EPYC).", "r²SCAN+rVV10 relaxation of a slab in our DFT code, 3 runs (99 to 291 atoms): 108 to 1,270 s each on 16 vCPUs (AMD EPYC).", "r²SCAN+rVV10 single point of a slab in our DFT code (291 atoms): 610 s on 60 vCPUs (Intel Xeon).", "r²SCAN+rVV10 single point of a slab in our DFT code, 2 runs (99 to 192 atoms): 141 to 154 s each on 16 vCPUs (AMD EPYC)."]}